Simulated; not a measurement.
{"material": "P-6m2 NbN(10-10) on P6₃/mmc InSe(0001)", "family": "metals on semiconductors and insulators", "design": {"substrate": "InSe", "film": "NbN P-6m2", "fit": 1}, "method": "One abrupt interface between two stoichiometric slabs in vacuum, at 0 K, with the film strained to the substrate. Indices are on the axes of each space group's standard setting. Each crystal was relaxed beforehand in r²SCAN+rVV10 in VASP. The learned potential PET-MAD ranked its faces and endings, and with D3 chose the arrangement, and but for magnetic metals and some other magnets set the film's thinning and inner displacements and each slab's far face, which DFT holds as they are. r²SCAN+rVV10 in our DFT code (PAW, 480 eV, dipole correction) relaxed up to 6 Å on each side of the interface, and the same atoms of each slab alone, for up to three pairs of endings. The values are those of the pair with the highest work of separation less the cost of its two cuts, which is the potential's less what the bare slabs gain in DFT. Band edges are those of the unstrained bulk crystals in HSE06, plus any spin–orbit shift from r²SCAN in VASP, lined up by the atoms' potentials in each slab's middle, and followed to the interface along any field there.", "check_against_measurements": {"summary": "The barriers were compared with published measurements on 249 pairs, whatever face was measured and with a pair's two barriers related by its measured gap, and were 0.45 eV off for electrons and 0.53 for holes (root mean square), with the largest misses on wide gaps. Their differences between two substrates under one metal beat predicting none, though for electrons only narrowly without the gaps of over 5 eV, but those between two metals on one substrate didn't: they were 0.44 eV off against 0.38, though 70% of those measured at 0.2 eV or more had the right sign. The works were compared with those of 62 pairs, mostly from liquid drops on ceramics or glass and then raised by 28% (the median by which the solid metals' calculated surface energies exceed their liquids' measured surface tensions), and were 0.76 J/m² too high on average, most of all on nitrides, SiC and diamond, and their differences were worse than predicting none (1.04 against 0.54 J/m²). The dipole is unchecked. Where two metals' barriers were calculated to differ by 0.65 eV or more, the measured difference was typically a third of that, so a ranking of metals is the calculation's, and may not hold in real contacts. The 25 electron barriers that were calculated at 0.6 eV or less, with 1.5 eV or more for holes, were 0.5 eV too low on average. About a fifth of the library was added after this comparison: most of its magnets, ordered alloys and semimetals, every crystal of over 24 atoms, and those with Pr, Nd or a noble gas. Eleven electron barriers with those metals, seven of them Cr's, were then 0.77 eV off, or 0.43 without Cr on BN, which was 2.2 eV too low. Three more were stopped unfinished.", "properties": {"electron barrier": {"bar": "missed, with an error in a change of substrate of 0.63 eV, against a bar of 0.40 and 1.31 for predicting no change", "least_change_taken_as_resolved": "0.65 eV"}, "hole barrier": {"bar": "missed, with an error in a change of substrate of 0.80 eV, against a bar of 0.40 and 1.71 for predicting no change", "least_change_taken_as_resolved": "0.8 eV"}}, "failed": {"a barrier's change between two metals on one substrate": "an error of 0.44 eV, against a bar of 0.40 and 0.38 for predicting no change", "work of separation": "an error in a change of 1.04 J/m², against a bar of 0.45 and 0.54 for predicting no change"}}, "warnings": ["Nothing tests how far the two crystals would react in time, or whether this interface could be grown. Other faces, endings or oxygen contents can give very different values."], "caution": "Some of these results are doubtful; see the notes after them.", "substrate": {"formula": "InSe", "space_group": "P6_3/mmc", "lattice_lengths_A": [4.026, 4.026, 16.911], "face": "(0001)", "cells_in_the_ending": 1, "outer_planes_before_relaxing": "Se, In at 1.3 Å", "on_the_relaxed_bare_face": "each element's outermost atom lies at a depth of 0.0 Å for Se and 1.3 Å for In", "hse06_gap_eV": 1.12, "r2scan_rvv10_gap_without_spin_orbit_coupling_eV": 0.81, "spin_orbit_coupling_included": true, "bare_ionisation_energy_eV": 5.69, "bare_electron_affinity_eV": 4.57}, "film": {"formula": "NbN", "space_group": "P-6m2", "lattice_lengths_A": [2.948, 2.948, 2.873], "face": "(10-10)", "cells_in_the_ending": 1, "outer_planes_before_relaxing": "N, Nb at 0.9 Å, N at 2.6 Å", "on_the_relaxed_bare_face": "each element's outermost atom lies at a depth of 0.0 Å for N and 0.6 Å for Nb", "note": "The lattice lengths are the unstrained crystal's, and the bare levels the strained film's.", "bare_work_function_eV": 5.6}, "fit": "5 cells of NbN(10-10) on 3 of InSe(0001), with [1-213] along [11-20], in 42.1 Å² and 86 atoms; the film is strained by +2.1% and −2.6% in the plane and +0.3% along its normal", "values": {"electron_barrier_eV": 1.0, "hole_barrier_eV": 0.12, "work_of_separation_J_per_m2": 0.31, "shortest_distance_across_A": 3.26, "interface_dipole_eV": 0.02}, "standard_errors": {"electron_barrier_eV": 0.2, "hole_barrier_eV": 0.2, "interface_dipole_eV": 0.2}, "definitions": {"electron_barrier_eV": "The substrate's conduction edge less the Fermi level.", "hole_barrier_eV": "The Fermi level less the substrate's valence edge.", "work_of_separation_J_per_m2": "The energy to part the interface into two relaxed slabs, with the film still strained.", "shortest_distance_across_A": "The shortest distance between an atom of the substrate and one of the film.", "interface_dipole_eV": "How far joining raises the film's levels against the substrate's, from where a common vacuum level puts them.", "standard_errors": "Rough allowances for tied endings, a field in a slab, charge in r²SCAN's bands or a semimetal's gap on the k-mesh. They aren't statistical, and leave out the method's own error."}, "search": ["the learned potential PET-MAD, with D3's dispersion, relaxed 32 placings, and has a work of separation of 0.33 J/m² for this one", "InSe ends, before relaxing and in one cell of its face, in Se, In at 1.3 Å", "NbN ends, before relaxing and in one cell of its face, in N, Nb at 0.9 Å, N at 2.6 Å"], "other_endings": [], "bonding": "shortest distance across 3.26 Å (N–Se, the film's atom first); contacts within 1.17 times their covalent radii and 0.7 Å of both atoms' shortest: none", "structure": {"cell_A": [[4.026, 0.0, 0.0], [-2.013, 10.459, 0.0], [0.0, 0.0, 50.4]], "symbols": "Se In In Se Se In In Se Se In In Se Se In In Se Se In In Se Se In In Se Se In In Se Se In In Se Se In In Se Nb N Nb N Nb N Nb N Nb N Nb N Nb N Nb N Nb N Nb N Nb N Nb N Nb N Nb N Nb N Nb N Nb N Nb N Nb N Nb N Nb N Nb N Nb N Nb N Nb N", "substrate_atoms": 36, "positions_from_the_learned_potential_A": [[0.01, 2.33, 7.12], [2.02, 1.17, 8.39], [2.01, 1.16, 11.19], [0.0, 2.32, 12.45], [2.01, 1.16, 15.58], [0.0, 2.32, 16.85], [0.0, 2.32, 19.64], [2.01, 1.16, 20.91], [0.0, 2.32, 24.04], [2.01, 1.16, 25.3], [1.97, 1.16, 28.1], [-0.05, 2.32, 29.35], [2.02, 5.82, 7.12], [0.01, 4.66, 8.39], [0.0, 4.65, 11.19], [2.01, 5.81, 12.45], [0.0, 4.65, 15.58], [2.01, 5.81, 16.85], [2.01, 5.81, 19.64], [0.0, 4.65, 20.91], [2.01, 5.81, 24.04], [0.0, 4.64, 25.3], [0.03, 4.64, 28.09], [2.06, 5.8, 29.34], [0.01, 9.3, 7.12], [2.02, 8.14, 8.39], [2.01, 8.13, 11.19], [0.0, 9.3, 12.45], [2.01, 8.13, 15.58], [0.0, 9.3, 16.85], [0.0, 9.3, 19.64], [2.01, 8.13, 20.91], [0.0, 9.3, 24.04], [2.01, 8.14, 25.31], [2.01, 8.13, 28.11], [-0.02, 9.3, 29.37], [1.22, 3.96, 43.28], [1.22, 6.05, 42.42], [0.21, 5.01, 40.74], [0.21, 7.1, 39.87], [1.22, 3.96, 38.17], [1.23, 6.05, 37.31], [0.22, 5.0, 35.61], [0.22, 7.09, 34.76], [-0.79, 6.05, 33.0], [1.21, 6.05, 32.4], [1.22, 8.15, 43.28], [1.22, 10.23, 42.42], [0.21, 9.19, 40.74], [2.23, 0.82, 39.87], [1.22, 8.14, 38.17], [1.23, 10.23, 37.31], [0.22, 9.18, 35.61], [2.23, 0.82, 34.75], [-0.78, 10.23, 32.99], [1.23, 10.23, 32.38], [-0.79, 6.06, 43.28], [-0.79, 8.14, 42.42], [2.23, 7.1, 40.74], [2.23, 9.19, 39.87], [-0.79, 6.05, 38.17], [-0.79, 8.14, 37.31], [2.23, 7.09, 35.61], [2.23, 9.19, 34.76], [1.22, 8.14, 33.0], [-0.79, 8.13, 32.39], [3.24, 1.87, 43.28], [3.23, 3.96, 42.42], [2.23, 2.91, 40.74], [2.23, 5.0, 39.87], [3.24, 1.86, 38.17], [3.24, 3.96, 37.31], [2.23, 2.91, 35.61], [2.23, 5.0, 34.76], [1.22, 3.96, 33.0], [3.24, 3.96, 32.38], [-0.79, 10.24, 43.28], [1.22, 1.87, 42.42], [0.21, 0.82, 40.74], [0.21, 2.91, 39.87], [-0.79, 10.23, 38.17], [1.23, 1.86, 37.31], [0.22, 0.82, 35.61], [0.22, 2.91, 34.75], [3.24, 1.86, 32.99], [1.24, 1.86, 32.38]], "relaxed_positions_A": [[0.01, 2.33, 7.12], [2.02, 1.17, 8.39], [2.01, 1.16, 11.19], [0.0, 2.32, 12.45], [2.01, 1.16, 15.58], [0.0, 2.32, 16.85], [0.0, 2.32, 19.64], [2.01, 1.16, 20.91], [0.0, 2.32, 24.04], [2.01, 1.16, 25.3], [1.98, 1.16, 28.07], [-0.04, 2.32, 29.34], [2.02, 5.82, 7.12], [0.01, 4.66, 8.39], [0.0, 4.65, 11.19], [2.01, 5.81, 12.45], [0.0, 4.65, 15.58], [2.01, 5.81, 16.85], [2.01, 5.81, 19.64], [0.0, 4.65, 20.91], [2.01, 5.81, 24.04], [0.0, 4.65, 25.29], [0.02, 4.64, 28.07], [2.05, 5.81, 29.32], [0.01, 9.3, 7.12], [2.02, 8.14, 8.39], [2.01, 8.13, 11.19], [0.0, 9.3, 12.45], [2.01, 8.13, 15.58], [0.0, 9.3, 16.85], [0.0, 9.3, 19.64], [2.01, 8.13, 20.91], [0.0, 9.3, 24.04], [2.01, 8.14, 25.3], [2.01, 8.14, 28.07], [-0.01, 9.3, 29.34], [1.23, 3.96, 43.34], [1.22, 6.05, 42.47], [0.22, 5.0, 40.8], [0.22, 7.1, 39.93], [1.23, 3.95, 38.23], [1.23, 6.05, 37.37], [0.22, 5.0, 35.65], [0.22, 7.09, 34.81], [-0.78, 6.04, 33.04], [1.22, 6.05, 32.47], [1.23, 8.15, 43.34], [1.22, 10.23, 42.47], [0.22, 9.19, 40.8], [2.23, 0.82, 39.93], [1.23, 8.14, 38.23], [1.23, 10.23, 37.37], [0.22, 9.18, 35.65], [2.24, 0.82, 34.8], [-0.78, 10.23, 33.04], [1.24, 10.23, 32.44], [-0.79, 6.06, 43.34], [-0.79, 8.14, 42.47], [2.23, 7.1, 40.8], [2.23, 9.19, 39.93], [-0.79, 6.05, 38.23], [-0.78, 8.14, 37.37], [2.23, 7.09, 35.66], [2.23, 9.18, 34.8], [1.23, 8.14, 33.05], [-0.79, 8.13, 32.45], [3.24, 1.87, 43.34], [3.24, 3.96, 42.47], [2.23, 2.91, 40.8], [2.23, 5.0, 39.93], [3.24, 1.86, 38.23], [3.24, 3.95, 37.37], [2.24, 2.91, 35.65], [2.23, 5.0, 34.81], [1.23, 3.95, 33.05], [3.24, 3.96, 32.44], [-0.79, 10.24, 43.34], [1.22, 1.87, 42.47], [0.22, 0.82, 40.8], [0.22, 2.91, 39.93], [-0.79, 10.23, 38.23], [1.23, 1.86, 37.37], [0.22, 0.82, 35.65], [0.22, 2.91, 34.8], [3.24, 1.86, 33.03], [1.24, 1.86, 32.44]], "largest_force_eV_per_A": 0.032}, "notes_on_the_results": {"known_limit": "Against measurements of liquid metals on crystals with a gap, this method's works of separation did worse than predicting no change. They are those of ideal, clean faces, and can be many times the measured ones, above all on diamond, SiC and nitrides. ", "warnings": ["The Fermi level has reached r²SCAN's own valence band, whose carriers hold it back, so the barriers are less sure. The edges are read just behind the relaxed atoms."]}, "run_times": ["structure search with the learned potential PET-MAD and D3 (86 atoms): 156 s on 16 vCPUs (AMD EPYC).", "r²SCAN+rVV10 potentials and edges of a bulk crystal in our DFT code (8 atoms): 8 s on 16 vCPUs (Intel Xeon).", "HSE06 band edges of a bulk crystal in our DFT code (8 atoms): 14 s on 16 vCPUs (Intel Xeon).", "r²SCAN+rVV10 relaxation of a slab in our DFT code, 3 runs (36 to 86 atoms): 33 to 241 s each on 16 vCPUs (Intel Xeon).", "r²SCAN+rVV10 single point of a slab in our DFT code, 3 runs (36 to 86 atoms): 43 to 245 s each on 16 vCPUs (Intel Xeon)."]}